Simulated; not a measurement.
{"reaction": "Nb(CH3O)5 + Si2H6 → Nb(CH3O)4(SiH3) + SiH3OCH3", "what": "Silylation in the gas: CH3O on Nb changes places with SiH3 on the Si of Si2H6.", "about": "One reaction of two uncharged molecules in the gas. The first is a precursor for atomic layer or chemical vapour deposition, a fragment of one or the product of its earlier exchanges, and the other a co-reactant, etchant, by-product or radical that it may meet. Such reactions run where doses overlap, and are only analogues of those on a surface. The reaction was listed by rule, so the same pair may react faster in another way, and its molecules may never have been made. Each is taken as a monomer, though some, such as BH3 and many of Al's, dimerise. Formulas show which atoms are joined, and no multiple bonds.", "method": {"program": "PySCF 2.15.1, in Gaussian basis sets with density fitting. Elements beyond Kr have scalar-relativistic core potentials, and lighter ones no relativity.", "search": "The learned potential OrbMol-v2 searched each molecule's shapes, conformers and spins. It sought the path from random guesses with the bonds half made, and by drawing the free molecules together, and followed each saddle down on both sides. Isomers of one complex are taken to interconvert freely.", "structures": "The lowest few forms of each molecule and the lowest path's saddles were relaxed in ωB97X-D3(BJ), in def2-TZVP with def2-SVP on C and H. So were that path's intermediates, and the reactants' complex and the deepest one where the potential binds them by over 34 kJ/mol, in one whole spin. That functional also gave the harmonic vibrations (by finite differences), the dipoles, the Mayer bond orders and the Hirshfeld charges, whose free atoms are spherical, spin-restricted Hartree–Fock ones.", "energies": "Single points on those structures in def2-TZVPD, with no counterpoise correction. ωB97M-V is the main method, and each molecule has the spin that is lowest in it. Open shells are unrestricted, and so is a singlet saddle, pair's complex or molecule with a partly filled d shell, where ωB97X-D3(BJ) finds that lower. Those states were tested for stability only in that functional, from which the others start. The d⁰ molecules of Cr, Ru and Os were tested too, unless a doubt says otherwise, but are taken as open shells only where all four functionals prefer that by 8 kJ/mol or more, since exact exchange favours it. Other singlet molecules are restricted and untested. r²SCAN has no exact exchange, and usually puts barriers too low. Spin–orbit coupling is left out, but for the levels of free O, OH and halogen atoms, which are from separate first-order PBE0 runs in our DFT code.", "thermal_terms": "Ideal gases at 1 bar, of rigid rotors with unscaled harmonic vibrations, each in one conformer. The entropy of modes under about 100 cm⁻¹ is damped by Grimme's formula. All the methods share these terms.", "rates": "Transition-state theory from the free reactants over each saddle, with Eckart's tunnelling. That is in series with their meeting, as hard spheres 5 Å across, and with the products' parting, by detailed balance with such a meeting (or for a single product, with its falling apart at kT/h). They're forward rates, in the limit of high pressure, with any complex in a steady state. An error of 10 kJ/mol changes one eightfold at 300 °C. The shared entropies' error can be tenfold too, and isn't in the spread."}, "known_errors": ["Against measurements on small molecules, ωB97M-V missed three of our five marks. Its reaction enthalpies are off by 7 kJ/mol on average (8%) in 27 cases with no transition metal, which passed, and by 20 (24%) in 14 with one, which missed. Its 16 rates of abstraction are off threefold on average, which passed. Its 12 other rates are off twentyfold, and their changes between like cases by 106%, which missed. The worst are its only two of transition metals: Ti(NMe2)4 with NH3 is ten million times too slow, for no known reason, and Fe(CO)4 with H2, which changes spin, 20,000 times too fast. Its 20 activation energies are off by 7 kJ/mol (42%), which missed. In that order CCSD(T), which lacks that Ti case, is off by 6%, 16%, elevenfold, eightfold and 21%. Four more cases have no calculated rate. Nearly all the rates are of silanes and germanes, and none is of Mo, W, Ru, Rh or Ir, nor of an exchange between centres, a silylation, an addition to an oxo or a transfer of O.", "In 47 random cases with a rate, most of them small, a separate search from other random starts gave one over ten times higher in 1 (2%), by 300,000 times, and over ten times lower in 2.", "DFT refines only the potential's lowest saddle for a stage, unless that fails. "], "molecules": {"Nb(CH3O)5": {"spin": "singlet", "reacting_bonds": ["Nb–O 1.90 Å, order 0.96"], "charges_e": ["Nb +1.00"], "dipole_D": 1.19, "symmetry_number": 1}, "Si2H6": {"spin": "singlet", "reacting_bonds": ["Si–Si 2.33 Å, order 0.95"], "charges_e": ["Si +0.20"], "dipole_D": 0.0, "symmetry_number": 6}, "Nb(CH3O)4(SiH3)": {"spin": "singlet", "reacting_bonds": ["Nb–Si 2.61 Å, order 0.94"], "charges_e": ["Nb +0.85"], "dipole_D": 2.22, "symmetry_number": 1}, "SiH3OCH3": {"spin": "singlet", "reacting_bonds": ["Si–O 1.65 Å, order 1.13"], "charges_e": ["Si +0.38"], "dipole_D": 1.22, "symmetry_number": 1}}, "reaction_enthalpy_at_298_K_kJ_mol": {"ωB97M-V": 21.1, "PW6B95-D3(BJ)": 22.8, "PBE0-D3(BJ)": 27.9, "r²SCAN-D4": 35.5, "range": "14.4 kJ/mol, 54% of their mean size", "signs": "agree"}, "of_which_zero_point_kJ_mol": 2.8, "reaction_entropy_at_298_K_J_mol_K": 16.2, "ωB97M-V_reaction_free_energy_at_1_bar_kJ_mol": {"100 °C": 15.4, "200 °C": 14.3, "300 °C": 13.4, "400 °C": 12.5}, "paths": [{"whole_spin": "singlet", "tries": 224, "path": "The lowest found. A lower one may exist.", "stages": [{"saddle_between": "the reactants' complex and the products' complex, by descents in DFT", "imaginary_mode_cm-1": "211i", "enthalpy_over_the_free_reactants_at_298_K_kJ_mol": {"ωB97M-V": 74.1, "PW6B95-D3(BJ)": 63.5, "PBE0-D3(BJ)": 72.3, "r²SCAN-D4": 74.2, "range": "10.7 kJ/mol, 15% of their mean size", "signs": "agree"}, "of_which_zero_point_kJ_mol": 8.6, "entropy_at_298_K_J_mol_K": -193.2, "parting": ["Nb–O 2.17 Å, order 0.36", "Si–Si 2.51 Å, order 0.71"], "forming": ["Nb–Si 2.90 Å, order 0.38", "Si–O 1.81 Å, order 0.61"], "other_bonds_between_the_two": ["Nb–H 2.28 Å, order 0.19"], "charge_on_the_first_reactants_atoms_e": 0.26, "structure_Å": "Nb 0.00 0.00 0.00; C 0.13 0.10 3.18; H -0.84 0.61 3.11; H 0.70 0.53 4.02; H -0.03 -0.97 3.36; O 0.85 0.32 1.97; C -0.24 3.08 0.64; H 0.24 3.68 -0.15; H 0.44 3.02 1.51; H -1.17 3.58 0.95; O -0.54 1.80 0.17; C 2.07 -2.11 -1.02; H 2.16 -3.18 -0.78; H 1.74 -2.00 -2.07; H 3.06 -1.64 -0.91; O 1.13 -1.51 -0.16; C -1.73 -2.23 1.07; H -0.82 -2.85 1.03; H -2.21 -2.34 2.05; H -2.43 -2.58 0.29; O -1.42 -0.87 0.85; C -0.94 0.79 -2.81; H -1.75 0.34 -3.42; H -1.30 1.74 -2.38; H -0.08 1.00 -3.47; O -0.56 -0.10 -1.79; Si 2.61 1.25 -0.24; H 2.67 2.74 -0.11; H 3.82 0.83 -1.00; H 1.53 1.09 -1.30; Si 2.61 -0.09 1.88; H 3.25 1.01 2.68; H 3.76 -0.79 1.20; H 2.34 -1.21 2.86"}], "lowest_complexes_found": [{"what": "the products' complex", "enthalpy_over_the_free_reactants_at_298_K_kJ_mol": {"ωB97M-V": -21.3, "PW6B95-D3(BJ)": -19.8, "PBE0-D3(BJ)": -6.4, "r²SCAN-D4": 2.1, "range": "23.4 kJ/mol, 189% of their mean size", "signs": "differ"}, "entropy_at_298_K_J_mol_K": -189.3, "parting": ["Nb–O 2.19 Å, order 0.33", "Si–Si 3.55 Å, order 0.00"], "forming": ["Nb–Si 2.67 Å, order 0.93", "Si–O 1.75 Å, order 0.75"], "other_bonds_between_the_two": ["O–Si 1.94 Å, order 0.51"], "charge_on_the_first_reactants_atoms_e": 0.27}]}], "rates": {"°C": [100, 200, 300, 400], "log10_rate_constant_cm3_per_molecule_and_s": {"ωB97M-V": [-26.9, -24.5, -23.0, -21.8], "PW6B95-D3(BJ)": [-25.4, -23.4, -22.0, -21.0], "PBE0-D3(BJ)": [-26.6, -24.3, -22.8, -21.7], "r²SCAN-D4": [-26.9, -24.5, -23.0, -21.8], "range": [1.5, 1.1, 1.0, 0.8]}, "ωB97M-V_log10_chance_per_collision": [-17.4, -15.1, -13.6, -12.5], "ωB97M-V_limited_at_300_°C_by": "a saddle", "ωB97M-V_tunnelling_factor_at_the_highest_saddle": [1.0, 1.0, 1.0, 1.0]}, "run_times": ["search over shapes, conformers and spins, with the learned potential OrbMol-v2, 2 runs (25 to 26 atoms): 97 to 207 s each on 16 vCPUs (AMD EPYC).", "ωB97X-D3(BJ) relaxations and vibrations, and single points in four functionals, in PySCF, 2 runs (25 to 26 atoms): 2,175 to 3,532 s each on 16 vCPUs (AMD EPYC).", "search over shapes, conformers and spins, with the learned potential OrbMol-v2, 2 runs (8 to 9 atoms): 16 to 20 s each on 4 vCPUs (AMD EPYC, Intel Xeon).", "ωB97X-D3(BJ) relaxations and vibrations, and single points in four functionals, in PySCF, 2 runs (8 to 9 atoms): 60 to 119 s each on 4 vCPUs (AMD EPYC, Intel Xeon).", "search for a reaction's path, with the learned potential OrbMol-v2, 2 runs (34 atoms): 1,745 to 2,011 s each on 16 vCPUs (AMD EPYC).", "ωB97X-D3(BJ) saddle search and vibrations, and single points in four functionals, in PySCF (34 atoms): 8,532 s on 32 vCPUs (AMD EPYC).", "ωB97X-D3(BJ) relaxation of a complex, its vibrations, and single points in four functionals, in PySCF (34 atoms): 4,396 s on 32 vCPUs (AMD EPYC)."]}